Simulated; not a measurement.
{"series": "Adsorption of the monoaminosilanes on 4H-SiC(0001), with one H on each top Si atom", "what_changes": "the amino group", "about": "These values are gathered from the members' own records, and the series may have further members that aren't given here. A pair of members is compared in the methods that have both. The methods disagree on it if two put it in opposite orders, each by more than any stated margin, and it's otherwise too close to tell if one is within that margin. Signs are counted likewise. A percentage is null where the mean size is within the margin. Agreement between methods doesn't show that they're right.", "quantities": [{"quantity": "adsorption energy, in eV", "methods_and_checks": ["Plane-wave PAW DFT, with one adsorbate in a periodic slab's cell. A learned potential proposed the poses, r²SCAN+rVV10 relaxed the best, and the other functionals took its lowest structure, which they relaxed again on metals and left as it was elsewhere, so another form may be lower in them. Each value is for the lowest structure found in which the adsorbate stays whole, counted from the clean slab and the free adsorbate, and is negative for binding. A member that reacted in every start, or in effect in its lowest structure, is missing. Reactions weren't searched for and no barrier was calculated, so a member with no remark on a lower product may be only metastable too. Members can also differ in their cell, as each one's coverage shows, and unlike surfaces in their slab's thickness and in how fully they're ended."], "members": [{"member": "SiH3(NMe2)", "note": "1.0 per nm²; no bond to the surface; its class is unchecked against measurements", "r²SCAN+rVV10": -0.33, "rev-vdW-DF2": -0.33, "RPBE-D3": -0.35, "HSE06-D3": -0.45, "ωB97M-V": -0.43}, {"member": "SiH3(NiPr2)", "note": "1.0 per nm²; no bond to the surface; its class is unchecked against measurements", "r²SCAN+rVV10": -0.42, "rev-vdW-DF2": -0.41, "RPBE-D3": -0.44, "HSE06-D3": -0.54, "ωB97M-V": -0.54}, {"member": "SiH3(NSi2H6)", "note": "1.0 per nm²; no bond to the surface; its class is unchecked against measurements", "r²SCAN+rVV10": -0.33, "rev-vdW-DF2": -0.36, "RPBE-D3": -0.39, "HSE06-D3": -0.56, "ωB97M-V": -0.47}], "agreement": {"margin": 0.05, "all methods": {"on_each_member's_sign": {"agree": 3, "disagree": 0}, "on_each_pair's_order": {"agree": 1, "disagree": 0, "too_close_to_tell": 2}}, "rev-vdW-DF2 against r²SCAN+rVV10": {"on_each_member's_sign": {"agree": 3, "disagree": 0}, "on_each_pair's_order": {"agree": 1, "disagree": 0, "too_close_to_tell": 2}, "mean_difference": -0.00667, "mean_absolute_difference_as_percent_of_the_mean_size": 3.7, "mean_absolute_difference_in_changes_between_members_as_percent_of_their_mean_size": 44.4}, "RPBE-D3 against r²SCAN+rVV10": {"on_each_member's_sign": {"agree": 3, "disagree": 0}, "on_each_pair's_order": {"agree": 1, "disagree": 0, "too_close_to_tell": 2}, "mean_difference": -0.0333, "mean_absolute_difference_as_percent_of_the_mean_size": 9.3, "mean_absolute_difference_in_changes_between_members_as_percent_of_their_mean_size": 44.4}, "HSE06-D3 against r²SCAN+rVV10": {"on_each_member's_sign": {"agree": 3, "disagree": 0}, "on_each_pair's_order": {"agree": 1, "disagree": 0, "too_close_to_tell": 2}, "mean_difference": -0.157, "mean_absolute_difference_as_percent_of_the_mean_size": 43.5, "mean_absolute_difference_in_changes_between_members_as_percent_of_their_mean_size": 122.2}, "ωB97M-V against r²SCAN+rVV10": {"on_each_member's_sign": {"agree": 3, "disagree": 0}, "on_each_pair's_order": {"agree": 2, "disagree": 0, "too_close_to_tell": 1}, "mean_difference": -0.12, "mean_absolute_difference_as_percent_of_the_mean_size": 33.3, "mean_absolute_difference_in_changes_between_members_as_percent_of_their_mean_size": 44.4}}}]}